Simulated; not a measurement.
{"property": "segregation of a dopant, solute or vacancy to a planar fault", "host": "GaSb", "host_structure": "zinc-blende", "fault": "antiphase boundary on (1 1 0)", "guest": "B on a site of Ga, neutral", "series": ["Guests on sites of Ga at the antiphase boundary on (1 1 0) in zinc-blende GaSb"], "definition": "A segregation energy is that of the cell with the guest at a site, less that with it at the reference, 7.6 Å from the fault's middle. A negative one means that the fault binds the guest. The two elements change places across the boundary, so that as built like atoms bond, as many of each. The record is for this charge alone, which needn't be the stable one.", "method": "r²SCAN in VASP 6.6.1, with plane waves and PAW, in a fixed periodic cell of 128 sites, in which the faults lie 17 Å apart and the guest 10.6 Å from its images. The learned potential PET-MAD, which knows no charge, relaxed 16 starts, with the guest or its neighbours pushed off each site. r²SCAN relaxed every atom, from each ideal site, shaken and without symmetry. It took the PAW files Sb_GW, Ga and B, and our own optimiser moved the atoms. Any Bader charges are critic2's, on VASP's grid, and any moments are within the PAW spheres. The plane waves had a cutoff of 400 eV, with Gaussian smearing of 0.01 eV, and energies are taken to zero width. The k-mesh was 2×2×1, shifted off Γ. Each final structure was run with and without spin, unless it had closed shells and a gap of over 0.4 eV, and the lower state kept. HSE06 and PBEsol repeated the main sites as single points on r²SCAN's structures, at 400 and 400 eV. The structures were scaled by 0.999 for PBEsol, which brings the pure host to that functional's own volume. HSE06 began from r²SCAN's spin, at the one k-point (¼, ¼, ¼) and with a coarser grid for the orbitals, and its energies add r²SCAN's change from those to its own mesh and grid. There is no spin–orbit coupling, and no vibration or temperature. Neighbours are listed out to 3.24 Å, or to 1.22 times the nearest one's distance if that is more. The clean fault's and the perfect crystal's values are from smaller cells, with their own meshes and cutoffs.", "known_errors": "No segregation energy has been checked against a measurement. Wider or longer cells moved ten guests' energies by 0.003 eV (3%) on average, and at most by 0.019. A search with about three times the starts, and harder shakes, changed one of 32 cases drawn at random by over 0.01 eV: an interstitial H, by 0.08. None of those guests had a lone pair. Any checks and tests that are quoted were made in another program, our DFT code, on like cells. On 33 cases in semiconductors, the two programs' segregation energies differed on average by 0.005 eV (2%) in r²SCAN and 0.004 (2%) in HSE06, and at most by 0.04 of 1.5 eV.", "segregation_energy_on_the_site_nearest_the_fault's_middle_eV": {"r2SCAN": -0.23, "HSE06": -0.225, "PBEsol": -0.194}, "agreement": "The methods agree on the sign. They span 0.036, or 17% of their mean size.", "sites": [{"height_ang": -0.99, "segregation_energy_eV": {"r2SCAN": -0.23, "HSE06": -0.225, "PBEsol": -0.194}, "r2SCAN": {"without_the_guest": {"neighbours_ang": "1 Ga at 2.433, 3 Sb at 2.671"}, "neighbours_ang": "1 Ga at 2.155, 3 Sb at 2.362", "move_off_the_site_ang": 0.09, "bader_charge_e": -0.4, "gap_on_a_mesh_that_misses_the_band_edges_eV": 1.19}}, {"height_ang": -3.27, "segregation_energy_eV": {"r2SCAN": -0.006, "HSE06": -0.002, "PBEsol": 0.0}, "r2SCAN": {"without_the_guest": {"neighbours_ang": "2 Sb at 2.652, 1 Sb at 2.658, 1 Sb at 2.670"}, "neighbours_ang": "4 Sb at 2.368", "move_off_the_site_ang": 0.03, "bader_charge_e": -0.3, "gap_on_a_mesh_that_misses_the_band_edges_eV": 1.16}}, {"height_ang": -5.43, "segregation_energy_eV": {"r2SCAN": -0.015}, "r2SCAN": {"without_the_guest": {"neighbours_ang": "4 Sb at 2.655"}, "neighbours_ang": "2 Sb at 2.361, 2 Sb at 2.372", "move_off_the_site_ang": 0.01, "bader_charge_e": -0.3, "gap_on_a_mesh_that_misses_the_band_edges_eV": 1.19}}, {"height_ang": -7.59, "role": "the reference", "stands_at_eV": 0.0, "r2SCAN": {"without_the_guest": {"neighbours_ang": "4 Sb at 2.656"}, "neighbours_ang": "2 Sb at 2.363, 2 Sb at 2.373", "move_off_the_site_ang": 0.01, "bader_charge_e": -0.3, "gap_on_a_mesh_that_misses_the_band_edges_eV": 1.18}}], "relaxation_volume_at_the_reference_from_the_cell's_pressure_r2SCAN_ang3": -25.2, "clean_fault_r2SCAN": {"energy_mJ_per_m2": 201, "expansion_along_the_normal_ang": 0.016, "volume_for_each_site_ang3": 28.86}, "perfect_crystal_r2SCAN": {"space_group": "F-43m (216)", "unstrained_cell_to_which_the_indices_refer": {"a_ang": 6.133, "b_ang": 6.133, "c_ang": 6.133, "alpha": 90.0, "beta": 90.0, "gamma": 90.0}, "bulk_modulus_at_fixed_shape_and_sites_GPa": 54, "unstrained_gap_on_its_own_denser_mesh_eV": 0.44}, "structures_r2SCAN": {"about": "The atoms are those nearest the guest, in Å from it, with z along the fault's normal.", "cell_ang": [[8.673, -6.133, 0.0], [8.673, 6.133, 0.0], [0.0, 0.0, 34.724]], "at_a_height_of_-0.99_ang": ["B 0.000 0.000 0.000", "Ga 0.000 -1.263 1.746", "Sb 1.954 1.322 -0.098", "Sb -1.954 1.321 -0.098", "Sb 0.000 -1.341 -1.948", "Sb 0.000 -0.068 4.192", "Sb -2.105 -2.957 2.170", "Sb 2.104 -2.957 2.170", "Ga 2.149 -2.954 -2.135", "Ga -2.150 -2.954 -2.135", "Ga -0.001 0.036 -4.259", "Ga 4.270 -0.088 0.080", "Ga -4.270 -0.088 0.080", "Ga 2.113 3.060 -2.161", "Ga -2.114 3.060 -2.161", "Sb 2.135 3.047 2.179", "Sb -2.135 3.047 2.178"], "at_the_reference": ["B 0.000 0.000 0.000", "Sb 0.000 -1.372 1.924", "Sb 0.000 -1.372 -1.923", "Sb -1.942 1.363 -0.002", "Sb 1.943 1.363 0.000", "Ga -0.001 0.031 4.217", "Ga 0.001 0.009 -4.228", "Ga -2.137 -3.001 2.101", "Ga -2.117 3.002 2.119", "Ga 2.116 3.003 2.120", "Ga -2.137 -3.001 -2.103", "Ga 2.136 -3.002 2.101", "Ga 2.138 -3.001 -2.103", "Ga -2.117 3.006 -2.119", "Ga 2.118 3.005 -2.118", "Ga 4.263 -0.013 0.003", "Ga -4.263 -0.013 0.003"]}, "run_times": ["r²SCAN relaxation of the perfect crystal, in VASP (2 atoms): 129 s on 16 vCPUs (AMD EPYC).", "a search of a boundary's structures on the learned potential PET-MAD (32 atoms): 47 s on 16 vCPUs (AMD EPYC).", "r²SCAN relaxation of a fault, with single points of it and of the perfect crystal, in VASP (32 atoms): 2,581 s on 32 vCPUs (AMD EPYC).", "a search of a guest's sites and forms on the learned potential PET-MAD (128 atoms): 45 s on 16 vCPUs (Intel Xeon).", "r²SCAN runs of the wide cell without a guest, in VASP, 2 runs (128 atoms): 412 to 2,312 s each on 32 vCPUs (AMD EPYC, Intel Xeon).", "r²SCAN relaxation and single point of a guest at one site, in VASP, 4 runs (128 atoms): 1,588 to 3,124 s each on 32 vCPUs (AMD EPYC, Intel Xeon).", "HSE06 single points on r²SCAN's structures, in VASP, 3 runs (128 atoms): 1,074 to 1,391 s each on 32 vCPUs (AMD EPYC, Intel Xeon).", "PBEsol search for the perfect crystal's volume, in VASP (2 atoms): 32 s on 16 vCPUs (AMD EPYC).", "PBEsol single points on r²SCAN's structures, in VASP, 3 runs (128 atoms): 219 to 377 s each on 32 vCPUs (AMD EPYC, Intel Xeon)."]}